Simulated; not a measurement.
{"material": "F-43m InSb(110) on F-43m HfPdSn(110)", "family": "junctions of semiconductors and insulators", "design": {"substrate": "HfPdSn", "film": "InSb", "fit": 1}, "method": "One abrupt interface between two stoichiometric slabs in vacuum, at 0 K, with the film strained to the substrate. Indices are on the axes of each space group's standard setting. Each crystal was relaxed beforehand in r²SCAN+rVV10 in VASP. The learned potential PET-MAD ranked its faces and endings, and with D3 chose the arrangement, and but for magnetic metals and some other magnets set the film's thinning and inner displacements and each slab's far face, which DFT holds as they are. r²SCAN+rVV10 in our DFT code (PAW, 480 eV, dipole correction) relaxed up to 6 Å on each side of the interface, and the same atoms of each slab alone, for up to three pairs of endings. The values are those of the pair with the highest work of separation less the cost of its two cuts, which is the potential's less what the bare slabs gain in DFT. Band edges are those of the unstrained bulk crystals in HSE06, plus any spin–orbit shift from r²SCAN in VASP, lined up by the atoms' potentials in each slab's middle, and followed to the interface along any field there.", "check_against_measurements": {"summary": "The valence offsets were compared with published measurements on 103 pairs, whatever face was measured, and the conduction offsets on 40, many of them derived from measured gaps. They were 0.91 and 0.93 eV off (root mean square). Half of the valence offsets were within 0.38 eV, but 19 missed by over 1 eV, and the worst by 3.9 eV. Sorted afterwards, those with a face that is said to be made neutral by a partly filled plane, or with a warning of a field, did no better than predicting no change, and those with a gap of over 6 eV were about 1.2 eV off. The work and the dipole are unchecked. About a fifth of the library was added after this comparison: most of its magnets, ordered alloys and semimetals, every crystal of over 24 atoms, and those with Pr, Nd or a noble gas.", "properties": {"valence offset": {"bar": "missed, with a mean error in a change of 0.92 eV, against a bar of 0.35 and 1.76 for predicting no change", "least_change_taken_as_resolved": "0.95 eV"}, "conduction offset": {"bar": "missed, with a mean error in a change of 0.70 eV, against a bar of 0.35 and 1.42 for predicting no change", "least_change_taken_as_resolved": "0.95 eV"}}}, "known_limit": "Our DFT code often warns that a k-mesh, which is shifted off Γ, lacks the crystal's symmetry. For 107 bulk crystals with that warning, the HSE06 gaps were within 0.1 eV of VASP's. Its effect on the slabs is untested.", "warnings": ["Nothing tests how far the two crystals would react in time, or whether this interface could be grown. Other faces, endings or oxygen contents can give very different values."], "caution": "Some of these results are doubtful; see the notes after them.", "substrate": {"formula": "HfPdSn", "space_group": "F-43m", "lattice_lengths_A": [6.301, 6.301, 6.301], "face": "(110)", "cells_in_the_ending": 1, "outer_planes_before_relaxing": "HfPdSn, HfPdSn at 2.2 Å", "on_the_relaxed_bare_face": "each element's outermost atom lies at a depth of 0.0 Å for Sn, 0.3 Å for Pd and 0.3 Å for Hf", "hse06_gap_eV": 0.58, "r2scan_rvv10_gap_without_spin_orbit_coupling_eV": 0.48, "spin_orbit_coupling_included": true, "bare_ionisation_energy_eV": 4.67, "bare_electron_affinity_eV": 4.09}, "film": {"formula": "InSb", "space_group": "F-43m", "lattice_lengths_A": [6.528, 6.528, 6.528], "face": "(110)", "cells_in_the_ending": 1, "outer_planes_before_relaxing": "InSb, InSb at 2.3 Å", "on_the_relaxed_bare_face": "each element's outermost atom lies at a depth of 0.0 Å for Sb and 0.9 Å for In", "note": "The lattice lengths are the unstrained crystal's, and the bare levels the strained film's.", "hse06_gap_eV": 0.09, "r2scan_rvv10_gap_without_spin_orbit_coupling_eV": 0.09, "spin_orbit_coupling_included": true, "bare_ionisation_energy_eV": 4.48, "bare_electron_affinity_eV": 4.4}, "fit": "1 cell of InSb(110) on 1 of HfPdSn(110), with [1-10] along [1-10], in 28.1 Å² and 50 atoms; the film is strained by −3.5% and −3.5% in the plane and +2.9% along its normal", "values": {"valence_offset_eV": -0.19, "conduction_offset_eV": -0.68, "work_of_separation_J_per_m2": 2.17, "shortest_distance_across_A": 2.68, "interface_dipole_eV": -0.37, "alignment": "a broken gap (type III), with the lower conduction edge in InSb and the higher valence edge in HfPdSn"}, "standard_errors": {"valence_offset_eV": 0.2, "conduction_offset_eV": 0.2, "interface_dipole_eV": 0.2}, "definitions": {"valence_offset_eV": "The film's valence edge less the substrate's.", "conduction_offset_eV": "The film's conduction edge less the substrate's.", "work_of_separation_J_per_m2": "The energy to part the interface into two relaxed slabs, with the film still strained.", "shortest_distance_across_A": "The shortest distance between an atom of the substrate and one of the film.", "interface_dipole_eV": "How far joining raises the film's levels against the substrate's, from where a common vacuum level puts them.", "standard_errors": "Rough allowances for tied endings, a field in a slab, charge in r²SCAN's bands or a semimetal's gap on the k-mesh. They aren't statistical, and leave out the method's own error."}, "search": ["the learned potential PET-MAD, with D3's dispersion, relaxed 32 placings, and has a work of separation of 2.19 J/m² for this one", "HfPdSn ends, before relaxing and in one cell of its face, in HfPdSn, HfPdSn at 2.2 Å", "InSb ends, before relaxing and in one cell of its face, in InSb, InSb at 2.3 Å"], "other_endings": [], "bonding": "shortest distance across 2.68 Å (Sb–Pd, the film's atom first); contacts within 1.17 times their covalent radii and 0.7 Å of both atoms' shortest: Sb–Pd 3.6 per nm² at 2.68 Å, In–Sn 3.6 per nm² at 2.83 Å, In–Hf 3.6 per nm² at 2.97 Å, Sb–Hf 7.1 per nm² at 3.12 Å", "structure": {"cell_A": [[4.456, 0.0, 0.0], [0.0, 6.301, 0.0], [0.0, 0.0, 57.6]], "symbols": "Hf Pd Sn Hf Pd Sn Hf Pd Sn Hf Pd Sn Hf Pd Sn Hf Pd Sn Hf Pd Sn Hf Pd Sn Hf Pd Sn Hf Pd Sn In Sb In Sb In Sb In Sb In Sb In Sb In Sb In Sb In Sb In Sb", "substrate_atoms": 30, "positions_from_the_learned_potential_A": [[2.23, 3.12, 6.99], [0.0, 1.55, 6.96], [2.23, 6.2, 6.68], [0.0, 0.0, 9.06], [2.23, 4.73, 9.14], [4.46, 3.16, 9.11], [2.23, 3.15, 11.34], [0.0, 1.58, 11.34], [2.23, 0.0, 11.34], [4.46, 0.0, 13.57], [2.23, 4.73, 13.57], [0.0, 3.15, 13.57], [2.23, 3.15, 15.79], [0.0, 1.58, 15.79], [2.23, 0.0, 15.79], [0.0, 0.0, 18.02], [2.23, 4.73, 18.02], [4.46, 3.15, 18.02], [2.23, 3.15, 20.25], [4.46, 1.58, 20.25], [2.23, 0.0, 20.25], [0.0, 6.3, 22.47], [2.23, 4.73, 22.47], [4.45, 3.15, 22.47], [2.23, 3.15, 24.71], [4.45, 1.57, 24.69], [2.22, 0.01, 24.68], [4.45, 0.04, 26.95], [2.22, 4.77, 26.86], [4.45, 3.22, 26.88], [2.21, 4.27, 50.07], [4.44, 2.87, 50.92], [4.44, 1.69, 48.32], [2.22, 0.01, 48.19], [2.21, 4.76, 45.87], [4.44, 3.11, 45.87], [4.44, 1.61, 43.5], [2.21, 6.26, 43.5], [2.21, 4.76, 41.12], [4.44, 3.11, 41.12], [4.44, 1.61, 38.75], [2.21, 6.26, 38.75], [2.21, 4.76, 36.37], [4.44, 3.11, 36.37], [4.44, 1.61, 34.0], [2.21, 6.26, 34.0], [2.22, 4.84, 31.58], [4.44, 3.18, 31.68], [4.45, 1.78, 29.33], [2.22, 6.2, 29.11]], "relaxed_positions_A": [[2.23, 3.12, 6.99], [0.0, 1.55, 6.96], [2.23, 6.2, 6.68], [0.0, 0.0, 9.06], [2.23, 4.73, 9.14], [4.46, 3.16, 9.11], [2.23, 3.15, 11.34], [0.0, 1.58, 11.34], [2.23, 0.0, 11.34], [4.46, 0.0, 13.57], [2.23, 4.73, 13.57], [0.0, 3.15, 13.57], [2.23, 3.15, 15.79], [0.0, 1.58, 15.79], [2.23, 0.0, 15.79], [0.0, 0.0, 18.02], [2.23, 4.73, 18.02], [4.46, 3.15, 18.02], [2.23, 3.15, 20.25], [4.46, 1.58, 20.25], [2.23, 0.0, 20.25], [-0.0, 6.3, 22.47], [2.23, 4.73, 22.48], [4.45, 3.15, 22.48], [2.23, 3.15, 24.71], [4.45, 1.57, 24.71], [2.23, 0.02, 24.68], [4.45, 0.03, 26.95], [2.23, 4.78, 26.85], [4.45, 3.22, 26.89], [2.22, 4.26, 50.1], [4.44, 2.86, 50.95], [4.45, 1.68, 48.36], [2.22, 0.0, 48.23], [2.22, 4.75, 45.91], [4.45, 3.1, 45.91], [4.45, 1.6, 43.53], [2.22, 6.25, 43.53], [2.22, 4.75, 41.16], [4.45, 3.1, 41.16], [4.45, 1.6, 38.78], [2.22, 6.25, 38.78], [2.22, 4.75, 36.41], [4.45, 3.1, 36.41], [4.45, 1.6, 34.03], [2.22, 6.25, 34.03], [2.22, 4.84, 31.59], [4.45, 3.18, 31.71], [4.45, 1.8, 29.34], [2.22, 6.2, 29.14]], "largest_force_eV_per_A": 0.021}, "notes_on_the_results": {"warnings": ["r²SCAN inverts InSb's bands, at least with spin–orbit coupling, so its shifts are those of its p and s levels at Γ, which were told apart once beforehand. Its edges are less sure for that.", "In r²SCAN's narrower gaps the two crystals' bands overlap, so charge that passes between them may make the offsets too small."]}, "run_times": ["structure search with the learned potential PET-MAD and D3 (50 atoms): 101 s on 16 vCPUs (AMD EPYC).", "r²SCAN+rVV10 potentials and edges of a bulk crystal in our DFT code, 2 runs (2 to 3 atoms): 5 to 12 s each on 16 vCPUs (AMD EPYC, Intel Xeon).", "HSE06 band edges of a bulk crystal in our DFT code, 2 runs (2 to 3 atoms): 6 to 8 s each on 16 vCPUs (AMD EPYC).", "r²SCAN+rVV10 relaxation of a slab in our DFT code, 3 runs (20 to 50 atoms): 30 to 123 s each on 16 vCPUs (AMD EPYC).", "r²SCAN+rVV10 single point of a slab in our DFT code, 3 runs (20 to 50 atoms): 17 to 192 s each on 16 vCPUs (AMD EPYC, Intel Xeon)."]}